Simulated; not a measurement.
{"what": "One Ar atom of 15 eV hits Si(100)-(2×1), with one F on each dimer atom, along the normal, as an ion from a plasma would", "aimed_at": "a point 0.1 Å from the highest Si atom", "series": "Other records change one of the energy, the projectile, the angle, the aim and the surface.", "method": "Born–Oppenheimer dynamics on r²SCAN forces from plane-wave PAW DFT in VASP, at a cutoff of 400 eV, with the PAW files Si_GW, H_GW, F_GW_new and Ar_GW, the Γ point, Gaussian smearing of 0.08 eV and no dipole correction. Our script moved the atoms by velocity Verlet, with a varying time step. The slab was relaxed in r²SCAN, to forces of 0.02 eV/Å, and starts at rest, with no thermal or zero-point motion. The Ar arrives as a neutral atom with 15 eV far from the surface, and stands for an ion that has been neutralised on its way in. The atoms at the slab's back are on weak springs, with friction and a mass of at least 16 daltons, so that they take up the shock as a deep solid would. Atoms over 6.1 Å to the side of the first contact have a weaker friction, which takes up what would have spread sideways, unless the projectile has touched them or they're off their sites. Spin-polarised states are tried as atoms come loose. They're also tried every 70 steps while a bond is broken. If a trial's state is lower, and the atom or group that gains the moment is loose, that gets the difference back as motion, having been pulled back by too high a state. Otherwise the difference is lost. Whatever comes clear of the slab is taken out of the cell, and its energy is corrected for the rest of its way by calculating it and the slab apart. The run ends 60 fs after the last atom had 1 eV or was on its way out, or at a limit of time or steps. It goes on for up to 510 fs after the hardest collision while a halogen, or a projectile heavier than He, is driven in and most of the energy is potential, since it may then rebound. If a bond has changed, an atom other than H is over 2 Å from its place, or the slab has gained or lost an atom, it's then relaxed with its back held, which is a sudden quench.", "surface": "The slab was cut from the bulk crystal, with 7 atomic layers and an H-capped back. The lowest 2 layers and their H are held. For this impact it was repeated sideways, to 2 times the area and thickened by 2.7 Å of its crystal. The cell is Si₁₄₄F₁₆H₃₂, over 236 Å², and 13.2 Å thick. Here only 64 atoms count as its back, and the rest are free.", "known_errors": "This is one trajectory, and no yield or mean. The first collision changes smoothly with the aim and the energy, but what leaves and what damage stays can change wholly with a shift of a few tenths of an Å, as a real surface's vibrations would bring. The surface is undamaged, where one under a plasma is soon disordered. The electrons stay in their ground state, so an ion's neutralisation energy and any heating of the electrons are left out. Along the part of its path that lies no more than 1 Å outside the slab, Lindhard and Scharff's formula puts the projectile's loss to them at 0.2 eV (2% of its energy), which is only a rough guide for so slow an atom. The usual cells' sizes and frictions were tested with the learned potential NEP89 and a ZBL repulsion, on 780 impacts of Ar at 25 to 75 eV on 13 surfaces, against cells of about 800 to 1,500 atoms, which for the amorphous ones were wider but no deeper. The projectile's fate was the same in 97%, and the energy that it kept differed by a mean 0.4% of the impact's. Where either cell lost an atom off its top, both lost as many in about 70%. The counts of broken bonds differed by 28% of their mean. This sort of impact hasn't been checked against measurements.", "depths": "Depths count down from the host's top, which is the highest atom of its own elements in the slab at rest, outside any loose molecule, and are negative above that. Bonds are judged by distance.", "first_atoms_near_the_line_of_flight_in_r²SCAN": [{"atom": "F", "depth_Å": -1.51, "off_the_line_by_Å": 0.59, "bonded_to": "1 Si", "its_shortest_bond_Å": 1.61, "Bader_charge_e": -0.84}, {"atom": "Si", "depth_Å": 0.0, "off_the_line_by_Å": 0.1, "bonded_to": "3 Si and 1 F", "its_shortest_bond_Å": 1.61, "Bader_charge_e": 0.87}, {"atom": "Si", "depth_Å": 1.2, "off_the_line_by_Å": 1.95, "bonded_to": "4 Si", "its_shortest_bond_Å": 2.35}, {"atom": "Si", "depth_Å": 4.0, "off_the_line_by_Å": 1.18, "bonded_to": "4 Si", "its_shortest_bond_Å": 2.34}], "outcome_in_r²SCAN": "The Ar is reflected, and keeps 0.73 eV (4.9% of its energy). Nothing else leaves within 352 fs. Once relaxed, atoms of the slab that have moved by over 1 Å: 1 F (it began 1.5 Å above the host's top). The furthest move is 6.62 Å. Bonds between its remaining atoms that are broken: 1 Si–F and 1 Si–Si. New ones: 2 Si–F (1.76 to 1.78 Å).", "the_trajectory_in_r²SCAN": {"fs": 352, "steps": 150, "the_projectile's_greatest_depth_Å": -1.35, "its_closest_approaches_Å": {"F": 1.72, "Si": 2.45}, "what_came_clear": [{"what": "Ar", "through": "the top", "clear_after_fs": 292, "kinetic_energy_far_away_eV": 0.73, "degrees_from_the_normal": 15, "turned_by_degrees": 165, "cost_of_the_rest_of_its_way_when_taken_out_eV": 0.02}], "greatest_kinetic_energy_of_one_of_the_slab's_atoms_eV": {"Si": {"in_the_trajectory": 2.54, "from_a_head-on_collision_of_two_free_atoms": 14.54}, "F": {"in_the_trajectory": 8.5, "from_a_head-on_collision_of_two_free_atoms": 13.11}}, "where_the_energy_is_at_the_end_eV": {"the_motion_of_all_that_left": 0.73, "the_motion_of_all_that_stayed": 3.73, "potential_energy": 7.06, "taken_up_by_friction": 3.72, "lost_by_the_total's_error": -0.24}, "some_steps": {"columns": ["fs", "the projectile's depth, Å", "its kinetic energy, eV", "its nearest atom, Å", "the slab's kinetic energy, eV", "the potential energy, eV"], "rows": [[1.3, -4.71, 15.01, "F 3.25", 0.0, -0.01], [8.9, -4.06, 14.89, "F 2.61", 0.0, 0.12], [16.7, -3.41, 13.31, "F 2.02", 0.09, 1.61], [23.7, -2.91, 7.86, "F 1.72", 2.0, 5.2], [25.8, -2.79, 6.13, "F 1.73", 3.49, 5.45], [40.1, -2.25, 3.09, "F 2.66", 9.66, 2.3], [59.1, -1.75, 1.49, "F 2.30", 8.58, 4.99], [99.9, -1.35, 0.22, "Si 2.76", 7.42, 7.37], [142.4, -1.59, 0.41, "F 3.04", 3.82, 10.24], [184.4, -2.09, 0.57, "F 2.76", 4.52, 8.95], [253.4, -3.28, 0.76, "F 3.21", 4.81, 7.23], [286.4, -3.89, 0.75, "F 3.59", 5.06, 6.6], [328.4, null, null, null, 4.27, 6.83]]}}, "the_hardest_collision": {"about": "The step with the greatest force on the projectile, before anything had left. Its potential energy counts from the slab at rest and the projectile far away, and is a single point in each method on r²SCAN's structures. ", "fs": 23.7, "depth_Å": -2.91, "nearest_atom": "F", "distance_Å": 1.72, "r²SCAN_force_eV_per_Å": 17.4, "the_projectile's_kinetic_energy_eV": 7.86, "potential_energy_eV": {"r²SCAN": 5.2, "r²SCAN+rVV10": 5.11, "PBEsol": 4.92, "RPBE": 5.51, "HSE06": 5.18}, "the_methods'_spread": "0.59 eV, which is 4% of the impact's energy"}, "afterwards": {"about": "The slab was relaxed in r²SCAN to forces of 0.07 eV/Å, which can leave a few tenths of an eV of strain. The lasting energy is that of this slab, and of each atom or group that was taken out, relaxed and at rest, over the untouched slab's and the free projectile's. The other methods' are single points on r²SCAN's structures. One k-point couples the damage to its periodic images, so each method's value includes +0.16 eV, by which a shifted 2×2 mesh changes r²SCAN's on the same structures.", "lasting_energy_eV (negative is downhill)": {"r²SCAN": 2.98, "r²SCAN+rVV10": 2.95, "PBEsol": 2.71, "RPBE": 2.94}, "methods_on_its_sign": "they agree", "starting_places_with_no_like_atom_within_1_Å": "1 F", "the_furthest_moves_of_over_1_Å": ["F from -0.48 0.35 1.51 to -2.70 2.58 -4.30"]}, "starting_structure": {"about": "36 atoms at and beneath the first contact, relaxed in r²SCAN. All places are in Cartesian Å, with x and y from the aim, and z from the host's top. The line of flight crosses x = y = 0 at z = 0.00.", "cell": [[10.872, 10.872, 0.0], [-10.872, 10.872, 0.0], [0.0, 0.0, 27.2]], "r²SCAN_gap_on_these_k-points_eV": 1.16, "atoms": ["F 1.99 -2.12 1.52", "F 4.71 0.59 1.52", "F -3.45 3.31 1.52", "F -0.73 -4.84 1.52", "F -0.48 0.35 1.51", "F 2.24 3.06 1.51", "F -3.20 -2.37 1.51", "Si -0.09 -0.03 0.00", "Si 1.62 -1.74 0.00", "Si 2.62 2.68 0.00", "Si -2.81 -2.75 0.00", "Si 4.33 0.97 0.00", "Si -1.10 -4.46 0.00", "Si -3.82 3.69 0.00", "Si 3.42 -0.83 -1.19", "Si -2.01 4.60 -1.19", "Si -4.73 1.88 -1.19", "Si 0.82 1.77 -1.20", "Si -1.90 -0.95 -1.20", "Si 0.71 -3.55 -1.20", "Si 3.54 4.49 -1.20", "Si -4.62 -3.66 -1.20", "Si -0.60 3.19 -2.46", "Si -3.31 0.47 -2.46", "Si 4.84 -2.25 -2.46", "Si 2.12 -4.97 -2.46", "Si 2.12 0.47 -2.67", "Si -0.59 -2.25 -2.67", "Si -1.95 1.83 -3.85", "Si 0.77 4.54 -3.85", "Si -4.67 -0.89 -3.85", "Si 0.77 -0.89 -4.00", "Si 3.48 1.83 -4.00", "Si -1.95 -3.61 -4.00", "Si -0.62 0.49 -5.28", "Si 2.15 -2.28 -5.28"]}, "run_times": ["r²SCAN relaxation in VASP (192 atoms): 1,748 s on 32 vCPUs (AMD EPYC).", "single points of a free atom or molecule in VASP, in several spin states (r²SCAN) (1 atoms): 32 s on 16 vCPUs (AMD EPYC).", "a leg of a r²SCAN trajectory in VASP, 3 runs (193 atoms): 5,310 to 7,389 s each on 32 vCPUs (AMD EPYC, Intel Xeon).", "r²SCAN relaxation in VASP, after an impact (192 atoms): 2,697 s on 32 vCPUs (AMD EPYC).", "single points in VASP (r²SCAN, r²SCAN+rVV10, PBEsol, RPBE), 3 runs (192 to 193 atoms): 556 to 603 s each on 32 vCPUs (AMD EPYC, Intel Xeon).", "single points of a free atom or molecule in VASP, in several spin states (r²SCAN, r²SCAN+rVV10, PBEsol, RPBE) (1 atoms): 54 s on 16 vCPUs (AMD EPYC).", "single point in VASP (r²SCAN), 2 runs (192 atoms): 737 to 1,005 s each on 32 vCPUs (AMD EPYC).", "r²SCAN single point in VASP, with Bader's charges by critic2 (192 atoms): 302 s on 32 vCPUs (Intel Xeon).", "single points in VASP (r²SCAN, HSE06), 2 runs (192 to 193 atoms): 2,060 to 2,221 s each on 32 vCPUs (AMD EPYC, Intel Xeon).", "single points of a free atom or molecule in VASP, in several spin states (r²SCAN, HSE06) (1 atoms): 52 s on 16 vCPUs (AMD EPYC)."]}